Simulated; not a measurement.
{"series": "Wet etching by F⁻, with no further water molecules: Si(OH)₃ bound to another Si through O", "what_changes": "the group that leaves", "about": "These values are gathered from the members' own records, and the series may have further members that aren't given here. A pair of members is compared in the methods that have both. The methods disagree on it if two put it in opposite orders, each by more than any stated margin, and it's otherwise too close to tell if one is within that margin. Signs are counted likewise. A percentage is null where the mean size is within the margin. Agreement between methods doesn't show that they're right.", "quantities": [{"quantity": "the free-energy barrier at 25 °C, in kJ/mol, as the largest rise from the separate reactants, their complex or an intermediate", "methods_and_checks": ["Each cluster is a free molecule, whose name gives the bond that breaks after a dash, or as atoms 1 and 2 of its SMILES, and one step's rate isn't a film's etch rate. The functionals' values are def2-TZVPD single points by PySCF 2.15.1, in SMD water unless another continuum is named, on B3LYP-D4's structures, which a learned potential proposed, and with B3LYP-D4's vibrations. Any CCSD(T) is Psi4 1.11's DLPNO, with MP2's correction to the basis limit and ωB97M-V's solvation. The separate reactants are the cluster alone, and the etchant with its waters, each at 1 mol/L but for water, which is pure. Every method's barrier is along the path whose top is the lowest found by ωB97M-V, though it may start from a minimum beside that path, and every method's highest free energy is on that same path, which needn't be the lowest by the other methods. These calculations missed their check against measurements. ωB97M-V's barriers are 13 kJ/mol (17%) off on average for molecules in water, and order 49 of 53 clearly different pairs rightly, but its differences are about as far off as the measured ones are large. Against films' etch rates it's 27 kJ/mol (30%) off for Si, Ge and their compounds, and 44 (54%) too low for metals' oxides. It orders only 24 of 35 clear pairs of films rightly, and wrongly makes nitride faster than silica in dilute HF, and Ge slower than Si in H₂O₂.", "The continuum alone hydrates a small ion too weakly, so with few waters the separate reactants lie too high, by tens of kJ/mol where there are none, and the levels above them are too low. The barrier can still be much higher, with so little water to carry a proton or hydrate the group that leaves."], "members": [{"member": "Si(OH)₃–OSiH₃", "note": "Associative.", "ωB97M-V": 43.7, "PBE0-D3(BJ)": 37.9, "r²SCAN-D4": 38.5, "LC-ωPBE-D3(BJ)": 46.7, "CCSD(T)": 42.2, "ωB97M-V in C-PCM": 40.7}, {"member": "Si(OH)₃–OSi(OH)₃", "note": "Associative.", "ωB97M-V": 39.7, "PBE0-D3(BJ)": 47.8, "r²SCAN-D4": 44.5, "LC-ωPBE-D3(BJ)": 48.8, "CCSD(T)": 38.2, "ωB97M-V in C-PCM": 41.8}], "agreement": {"margin": 4.0, "all methods": {"on_each_member's_sign": {"agree": 2, "disagree": 0}, "on_each_pair's_order": {"agree": 0, "disagree": 0, "too_close_to_tell": 1}}, "PBE0-D3(BJ) against ωB97M-V": {"on_each_member's_sign": {"agree": 2, "disagree": 0}, "on_each_pair's_order": {"agree": 0, "disagree": 0, "too_close_to_tell": 1}, "mean_difference": 1.15, "mean_absolute_difference_as_percent_of_the_mean_size": 16.7, "mean_absolute_difference_in_changes_between_members_as_percent_of_their_mean_size": null}, "r²SCAN-D4 against ωB97M-V": {"on_each_member's_sign": {"agree": 2, "disagree": 0}, "on_each_pair's_order": {"agree": 0, "disagree": 0, "too_close_to_tell": 1}, "mean_difference": -0.2, "mean_absolute_difference_as_percent_of_the_mean_size": 12.0, "mean_absolute_difference_in_changes_between_members_as_percent_of_their_mean_size": null}, "LC-ωPBE-D3(BJ) against ωB97M-V": {"on_each_member's_sign": {"agree": 2, "disagree": 0}, "on_each_pair's_order": {"agree": 0, "disagree": 0, "too_close_to_tell": 1}, "mean_difference": 6.05, "mean_absolute_difference_as_percent_of_the_mean_size": 14.5, "mean_absolute_difference_in_changes_between_members_as_percent_of_their_mean_size": null}, "CCSD(T) against ωB97M-V": {"on_each_member's_sign": {"agree": 2, "disagree": 0}, "on_each_pair's_order": {"agree": 0, "disagree": 0, "too_close_to_tell": 1}, "mean_difference": -1.5, "mean_absolute_difference_as_percent_of_the_mean_size": 3.6, "mean_absolute_difference_in_changes_between_members_as_percent_of_their_mean_size": null}, "ωB97M-V in C-PCM against ωB97M-V": {"on_each_member's_sign": {"agree": 2, "disagree": 0}, "on_each_pair's_order": {"agree": 0, "disagree": 0, "too_close_to_tell": 1}, "mean_difference": -0.45, "mean_absolute_difference_as_percent_of_the_mean_size": 6.1, "mean_absolute_difference_in_changes_between_members_as_percent_of_their_mean_size": null}}}, {"quantity": "the path's highest free energy above the separate reactants at 25 °C, in kJ/mol", "methods_and_checks": ["Each cluster is a free molecule, whose name gives the bond that breaks after a dash, or as atoms 1 and 2 of its SMILES, and one step's rate isn't a film's etch rate. The functionals' values are def2-TZVPD single points by PySCF 2.15.1, in SMD water unless another continuum is named, on B3LYP-D4's structures, which a learned potential proposed, and with B3LYP-D4's vibrations. Any CCSD(T) is Psi4 1.11's DLPNO, with MP2's correction to the basis limit and ωB97M-V's solvation. The separate reactants are the cluster alone, and the etchant with its waters, each at 1 mol/L but for water, which is pure. Every method's barrier is along the path whose top is the lowest found by ωB97M-V, though it may start from a minimum beside that path, and every method's highest free energy is on that same path, which needn't be the lowest by the other methods. These calculations missed their check against measurements. ωB97M-V's barriers are 13 kJ/mol (17%) off on average for molecules in water, and order 49 of 53 clearly different pairs rightly, but its differences are about as far off as the measured ones are large. Against films' etch rates it's 27 kJ/mol (30%) off for Si, Ge and their compounds, and 44 (54%) too low for metals' oxides. It orders only 24 of 35 clear pairs of films rightly, and wrongly makes nitride faster than silica in dilute HF, and Ge slower than Si in H₂O₂.", "The continuum alone hydrates a small ion too weakly, so with few waters the separate reactants lie too high, by tens of kJ/mol where there are none, and the levels above them are too low. The barrier can still be much higher, with so little water to carry a proton or hydrate the group that leaves."], "members": [{"member": "Si(OH)₃–OSiH₃", "ωB97M-V": -10.6, "PBE0-D3(BJ)": -11.3, "r²SCAN-D4": -22.7, "LC-ωPBE-D3(BJ)": 1.9, "CCSD(T)": -15.2, "ωB97M-V in C-PCM": -8.1}, {"member": "Si(OH)₃–OSi(OH)₃", "ωB97M-V": -24.7, "PBE0-D3(BJ)": -23.4, "r²SCAN-D4": -33.7, "LC-ωPBE-D3(BJ)": -12.5, "CCSD(T)": -29.5, "ωB97M-V in C-PCM": -22.3}], "agreement": {"margin": 4.0, "all methods": {"on_each_member's_sign": {"agree": 1, "disagree": 0, "too_close_to_tell": 1}, "on_each_pair's_order": {"agree": 1, "disagree": 0}}, "PBE0-D3(BJ) against ωB97M-V": {"on_each_member's_sign": {"agree": 2, "disagree": 0}, "on_each_pair's_order": {"agree": 1, "disagree": 0}, "mean_difference": 0.3, "mean_absolute_difference_as_percent_of_the_mean_size": 5.7, "mean_absolute_difference_in_changes_between_members_as_percent_of_their_mean_size": 14.2}, "r²SCAN-D4 against ωB97M-V": {"on_each_member's_sign": {"agree": 2, "disagree": 0}, "on_each_pair's_order": {"agree": 1, "disagree": 0}, "mean_difference": -10.6, "mean_absolute_difference_as_percent_of_the_mean_size": 59.8, "mean_absolute_difference_in_changes_between_members_as_percent_of_their_mean_size": 22.0}, "LC-ωPBE-D3(BJ) against ωB97M-V": {"on_each_member's_sign": {"agree": 1, "disagree": 0, "too_close_to_tell": 1}, "on_each_pair's_order": {"agree": 1, "disagree": 0}, "mean_difference": 12.3, "mean_absolute_difference_as_percent_of_the_mean_size": 70.0, "mean_absolute_difference_in_changes_between_members_as_percent_of_their_mean_size": 2.1}, "CCSD(T) against ωB97M-V": {"on_each_member's_sign": {"agree": 2, "disagree": 0}, "on_each_pair's_order": {"agree": 1, "disagree": 0}, "mean_difference": -4.7, "mean_absolute_difference_as_percent_of_the_mean_size": 26.6, "mean_absolute_difference_in_changes_between_members_as_percent_of_their_mean_size": 1.4}, "ωB97M-V in C-PCM against ωB97M-V": {"on_each_member's_sign": {"agree": 2, "disagree": 0}, "on_each_pair's_order": {"agree": 1, "disagree": 0}, "mean_difference": 2.45, "mean_absolute_difference_as_percent_of_the_mean_size": 13.9, "mean_absolute_difference_in_changes_between_members_as_percent_of_their_mean_size": 0.7}}}]}